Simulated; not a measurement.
{"material": "amorphous Si₄₂Y₃₅Al₂₃ oxide", "family": "silicate, aluminate and oxynitride glasses", "design": {"Al": 23, "Mg": 0, "Sr": 0, "La": 0, "Y": 35, "Sc": 0, "Ta": 0, "Ti": 0, "nitrogen": 0}, "nominal_atomic_percent": {"Si": 15.5, "Y": 12.91, "Al": 8.49, "O": 63.1}, "method": "One small cell of this glass, which a learned potential quenched from the melt. r²SCAN in the DFT code relaxed the atoms without spin, in a cell whose volume the potential had set, and HSE06 was run on the result. A gap lies between a cell's highest filled and lowest empty levels at Γ, so tail and defect states count. The formation energy is from the elements' crystals and O₂ and N₂ molecules, with no correction. The quench is many orders of magnitude faster than any real melt's, and the glass has no hydrogen or pores, so a deposited film may be denser or lighter. This composition may crystallise or unmix when it is really melted.", "check_against_measurements": "None of these values has been checked against measurements.", "atoms_in_the_cell": {"Al": 7, "O": 51, "Si": 12, "Y": 11}, "shows_crystalline_order": false, "formation_energy_ev_per_atom": -3.289, "r2scan_gap_ev": 4.692, "hse06_gap_ev": 5.778, "relaxation": {"converged": true, "steps": 7, "energy_change_ev": -0.083, "largest_force_left_ev_per_angstrom": 0.031}, "structure_from_the_learned_potential": {"cubic_cell_side_angstrom": 10.272, "positions_angstrom": {"Al": [[7.268, 0.794, 0.48], [9.939, 7.28, 5.153], [3.65, 7.585, 1.42], [7.237, 8.828, 4.149], [8.561, 1.235, 4.811], [2.128, 0.397, 9.427], [8.145, 2.888, 8.51]], "O": [[0.698, 1.972, 1.867], [2.69, 1.191, 3.395], [8.335, 8.012, 5.275], [5.725, 8.335, 4.942], [1.261, 1.888, 6.156], [6.656, 4.257, 1.444], [7.908, 1.181, 9.021], [5.477, 5.312, 5.824], [2.661, 7.037, 7.499], [3.222, 7.767, 9.977], [9.811, 0.509, 3.682], [4.904, 5.329, 3.24], [7.906, 5.916, 7.64], [7.642, 6.863, 0.227], [4.025, 8.692, 2.817], [6.051, 3.11, 3.884], [5.673, 1.395, 0.782], [4.934, 8.236, 7.999], [8.395, 1.672, 1.576], [3.146, 4.349, 5.161], [1.627, 3.983, 7.671], [8.59, 4.064, 9.76], [0.588, 4.755, 2.998], [2.094, 9.555, 8.03], [7.113, 0.346, 4.218], [3.293, 2.468, 1.134], [0.969, 1.581, 8.886], [4.884, 3.39, 9.459], [4.512, 1.831, 6.16], [0.785, 8.38, 6.081], [8.488, 8.946, 8.262], [9.011, 2.931, 4.73], [10.12, 6.253, 1.101], [9.994, 5.642, 5.886], [4.658, 5.765, 8.579], [0.392, 7.438, 8.579], [3.533, 6.927, 4.789], [8.902, 0.686, 6.474], [0.355, 7.345, 3.56], [7.322, 8.092, 2.615], [9.867, 9.857, 1.133], [6.536, 10.085, 7.134], [3.772, 1.082, 9.155], [7.676, 5.125, 3.558], [2.246, 0.115, 0.87], [2.381, 6.569, 2.018], [9.567, 3.132, 7.499], [3.512, 9.584, 5.247], [5.322, 7.147, 1.031], [6.781, 3.459, 7.582], [7.078, 9.333, 0.431]], "Si": [[1.454, 8.113, 7.559], [3.866, 7.172, 8.627], [6.277, 4.463, 3.001], [4.455, 2.105, 0.021], [0.856, 2.542, 7.617], [6.729, 7.891, 1.148], [4.182, 8.343, 4.38], [2.261, 1.416, 1.839], [0.862, 6.294, 2.414], [9.746, 0.87, 2.054], [8.012, 0.095, 7.693], [4.245, 5.463, 4.735]], "Y": [[4.392, 10.252, 7.288], [9.99, 5.35, 8.197], [1.406, 0.08, 4.966], [4.947, 1.329, 4.155], [0.919, 3.961, 5.01], [4.451, 3.784, 7.242], [9.378, 8.175, 10.233], [6.87, 7.721, 7.03], [7.712, 4.476, 5.74], [6.443, 5.117, 9.696], [8.962, 4.284, 1.736]]}}, "structure_relaxed_by_dft": {"cubic_cell_side_angstrom": 10.272, "positions_angstrom": {"Al": [[7.286, 0.778, 0.481], [9.926, 7.278, 5.144], [3.647, 7.576, 1.408], [7.225, 8.841, 4.161], [8.568, 1.253, 4.811], [2.135, 0.419, 9.408], [8.099, 2.889, 8.498]], "O": [[0.702, 1.958, 1.847], [2.683, 1.161, 3.376], [8.318, 7.997, 5.276], [5.708, 8.371, 4.959], [1.234, 1.891, 6.151], [6.632, 4.239, 1.459], [7.918, 1.179, 9.017], [5.522, 5.361, 5.828], [2.662, 7.068, 7.474], [3.191, 7.738, 9.965], [9.828, 0.498, 3.69], [4.929, 5.373, 3.251], [7.902, 5.91, 7.68], [7.661, 6.857, 0.263], [4.037, 8.68, 2.808], [6.047, 3.131, 3.896], [5.689, 1.373, 0.763], [4.943, 8.226, 8.015], [8.402, 1.656, 1.6], [3.197, 4.376, 5.185], [1.587, 3.991, 7.616], [8.524, 4.054, 9.768], [0.593, 4.759, 3.029], [2.06, 9.569, 8.024], [7.117, 0.363, 4.229], [3.32, 2.452, 1.136], [0.986, 1.619, 8.888], [4.927, 3.376, 9.444], [4.504, 1.824, 6.14], [0.762, 8.383, 6.086], [8.505, 8.936, 8.263], [9.035, 2.942, 4.727], [10.121, 6.214, 1.109], [9.976, 5.637, 5.884], [4.632, 5.753, 8.574], [0.394, 7.42, 8.584], [3.535, 6.938, 4.793], [8.902, 0.684, 6.472], [0.344, 7.333, 3.554], [7.276, 8.091, 2.632], [9.876, 9.83, 1.154], [6.542, 10.087, 7.142], [3.778, 1.091, 9.135], [7.679, 5.117, 3.546], [2.25, 0.112, 0.844], [2.378, 6.569, 2.021], [9.541, 3.142, 7.517], [3.48, 9.581, 5.249], [5.32, 7.14, 0.981], [6.78, 3.414, 7.486], [7.111, 9.319, 0.423]], "Si": [[1.438, 8.118, 7.563], [3.859, 7.167, 8.612], [6.27, 4.475, 3.011], [4.474, 2.102, 0.008], [0.823, 2.552, 7.606], [6.73, 7.892, 1.149], [4.177, 8.357, 4.38], [2.267, 1.403, 1.821], [0.865, 6.279, 2.418], [9.757, 0.853, 2.055], [8.024, 0.084, 7.691], [4.281, 5.497, 4.747]], "Y": [[4.413, 10.247, 7.284], [9.969, 5.339, 8.236], [1.401, 0.08, 4.99], [4.96, 1.356, 4.136], [0.964, 3.987, 5.032], [4.492, 3.786, 7.218], [9.378, 8.164, 10.246], [6.868, 7.706, 7.043], [7.749, 4.494, 5.728], [6.402, 5.161, 9.752], [8.946, 4.277, 1.778]]}}, "run_times": ["a learned potential's quench at 7 K/ps in LAMMPS, 4 melts to a run, 4 runs (401 atoms): 2,338 to 3,444 s each on 4 vCPUs (AMD EPYC).", "a learned potential's quench of 6 small cells in LAMMPS (81 atoms): 243 s on 4 vCPUs (AMD EPYC).", "r²SCAN relaxation, 6 runs (79 to 81 atoms): 27 to 67 s each on 16 vCPUs (AMD EPYC, Intel Xeon).", "r²SCAN single point, 6 runs (79 to 81 atoms): 7 to 13 s each on 16 vCPUs (Intel Xeon).", "HSE06 single point, 6 runs (79 to 81 atoms): 12 to 32 s each on 16 vCPUs (AMD EPYC, Intel Xeon)."]}